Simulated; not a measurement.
{"material": "Pbcn BiVO₄(010) on Pnna GeAsSe(001)", "family": "junctions of semiconductors and insulators", "design": {"substrate": "GeAsSe", "film": "BiVO4 Pbcn", "fit": 1}, "method": "One abrupt interface between two stoichiometric slabs in vacuum, at 0 K, with the film strained to the substrate. Indices are on the axes of each space group's standard setting. Each crystal was relaxed beforehand in r²SCAN+rVV10 in VASP. The learned potential PET-MAD ranked its faces and endings, and with D3 chose the arrangement, and but for magnetic metals and some other magnets set the film's thinning and inner displacements and each slab's far face, which DFT holds as they are. r²SCAN+rVV10 in our DFT code (PAW, 480 eV, dipole correction) relaxed up to 6 Å on each side of the interface, and the same atoms of each slab alone, for up to three pairs of endings. The values are those of the pair with the highest work of separation less the cost of its two cuts, which is the potential's less what the bare slabs gain in DFT. Band edges are those of the unstrained bulk crystals in HSE06, plus any spin–orbit shift, lined up by the atoms' potentials in each slab's middle, and followed to the interface along any field there. The spin–orbit shifts of BiVO₄ are HSE06's own, on that build. They're how far the whole zone's edges move, against the mean potential, when the coupling is turned on. The spin–orbit shifts of GeAsSe are from r²SCAN in VASP.", "check_against_measurements": {"summary": "The valence offsets were compared with published measurements on 103 pairs, whatever face was measured, and the conduction offsets on 40, many of them derived from measured gaps. They were 0.91 and 0.93 eV off (root mean square). Half of the valence offsets were within 0.38 eV, but 19 missed by over 1 eV, and the worst by 3.9 eV. Sorted afterwards, those with a face that is said to be made neutral by a partly filled plane, or with a warning of a field, did no better than predicting no change, and those with a gap of over 6 eV were about 1.2 eV off. The work and the dipole are unchecked. About a fifth of the library was added after this comparison: most of its magnets, ordered alloys and semimetals, every crystal of over 24 atoms, and those with Pr, Nd or a noble gas.", "properties": {"valence offset": {"bar": "missed, with a mean error in a change of 0.92 eV, against a bar of 0.35 and 1.76 for predicting no change", "least_change_taken_as_resolved": "0.95 eV"}, "conduction offset": {"bar": "missed, with a mean error in a change of 0.70 eV, against a bar of 0.35 and 1.42 for predicting no change", "least_change_taken_as_resolved": "0.95 eV"}}}, "warnings": ["Nothing tests how far the two crystals would react in time, or whether this interface could be grown. Other faces, endings or oxygen contents can give very different values."], "caution": "Some of these results are doubtful; see the notes after them.", "substrate": {"formula": "GeAsSe", "space_group": "Pnna", "lattice_lengths_A": [5.091, 10.189, 11.843], "face": "(001)", "cells_in_the_ending": 1, "outer_planes_before_relaxing": "As₂Se₂, Ge₃ at 1.6 Å, Ge at 1.8 Å", "on_the_relaxed_bare_face": "each element's outermost atom lies at a depth of 0.0 Å for Se, 0.3 Å for As and 1.5 Å for Ge", "hse06_gap_eV": 2.21, "r2scan_rvv10_gap_without_spin_orbit_coupling_eV": 1.83, "spin_orbit_coupling_included": true, "bare_ionisation_energy_eV": 6.01, "bare_electron_affinity_eV": 3.8}, "film": {"formula": "BiVO4", "space_group": "Pbcn", "lattice_lengths_A": [5.014, 11.925, 5.257], "face": "(010)", "cells_in_the_ending": 1, "outer_planes_before_relaxing": "O₂, BiV at 1.0 Å, O₂ at 1.9 Å, O₂ at 2.7 Å", "on_the_relaxed_bare_face": "each element's outermost atom lies at a depth of 0.0 Å for O, 1.0 Å for Bi and 1.0 Å for V", "note": "The lattice lengths are the unstrained crystal's, and the bare levels the strained film's.", "hse06_gap_eV": 3.38, "r2scan_rvv10_gap_without_spin_orbit_coupling_eV": 2.7, "spin_orbit_coupling_included": true, "bare_ionisation_energy_eV": 8.11, "bare_electron_affinity_eV": 4.73}, "fit": "2 cells of BiVO₄(010) on 1 of GeAsSe(001), with [100] along [100], in 51.9 Å² and 144 atoms; the film is strained by +1.5% and −3.1% in the plane and +0.4% along its normal", "values": {"valence_offset_eV": -1.67, "conduction_offset_eV": -0.5, "work_of_separation_J_per_m2": 0.37, "shortest_distance_across_A": 3.03, "interface_dipole_eV": 0.43, "alignment": "staggered (type II), with the lower conduction edge in BiVO₄ and the higher valence edge in GeAsSe"}, "standard_errors": {}, "definitions": {"valence_offset_eV": "The film's valence edge less the substrate's.", "conduction_offset_eV": "The film's conduction edge less the substrate's.", "work_of_separation_J_per_m2": "The energy to part the interface into two relaxed slabs, with the film still strained.", "shortest_distance_across_A": "The shortest distance between an atom of the substrate and one of the film.", "interface_dipole_eV": "How far joining raises the film's levels against the substrate's, from where a common vacuum level puts them."}, "search": ["the learned potential PET-MAD, with D3's dispersion, relaxed 32 placings, and has a work of separation of 0.36 J/m² for this one", "GeAsSe ends, before relaxing and in one cell of its face, in As₂Se₂, Ge₃ at 1.6 Å, Ge at 1.8 Å", "BiVO₄ ends, before relaxing and in one cell of its face, in O₂, BiV at 1.0 Å, O₂ at 1.9 Å, O₂ at 2.7 Å"], "other_endings": [], "bonding": "shortest distance across 3.03 Å (O–As, the film's atom first); contacts within 1.17 times their covalent radii and 0.7 Å of both atoms' shortest: none", "structure": {"cell_A": [[5.091, 0.0, 0.0], [0.0, 10.189, 0.0], [0.0, 0.0, 60.48]], "symbols": "Se Se As As Ge Ge Ge Ge As As Se Se Se Se As As Ge Ge Ge Ge As As Se Se Se Se As As Ge Ge Ge Ge As As Se Se Se Se As As Ge Ge Ge Ge As As Se Se O O Bi V O O O O V Bi O O O O Bi V O O O O V Bi O O O O Bi V O O O O V Bi O O O O Bi V O O O O V Bi O O O O Bi V O O O O V Bi O O O O Bi V O O O O V Bi O O O O Bi V O O O O V Bi O O O O Bi V O O O O V Bi O O", "substrate_atoms": 48, "positions_from_the_learned_potential_A": [[4.74, 1.58, 7.32], [2.9, 8.61, 7.31], [0.4, 5.96, 7.59], [2.15, 4.23, 7.59], [3.82, 10.19, 8.8], [1.52, 7.64, 8.99], [1.03, 2.56, 8.99], [3.82, 5.1, 9.19], [0.41, 9.31, 10.4], [2.15, 0.88, 10.39], [4.72, 3.49, 10.67], [2.92, 6.7, 10.67], [0.36, 6.69, 13.29], [2.18, 3.5, 13.29], [4.69, 0.87, 13.53], [2.95, 9.32, 13.53], [1.27, 5.09, 14.78], [3.6, 2.55, 14.95], [4.04, 7.64, 14.95], [1.27, 0.0, 15.13], [4.69, 4.22, 16.38], [2.95, 5.97, 16.38], [0.36, 8.6, 16.62], [2.18, 1.59, 16.62], [4.73, 1.59, 19.21], [2.91, 8.6, 19.21], [0.4, 5.97, 19.45], [2.15, 4.22, 19.45], [3.82, 0.0, 20.7], [1.5, 7.64, 20.88], [1.05, 2.55, 20.88], [3.82, 5.09, 21.05], [0.4, 9.32, 22.3], [2.15, 0.87, 22.3], [4.73, 3.5, 22.54], [2.91, 6.69, 22.54], [0.31, 6.66, 25.16], [2.19, 3.47, 25.16], [4.65, 0.85, 25.42], [2.94, 9.27, 25.43], [1.24, 5.06, 26.62], [3.56, 2.52, 26.87], [4.02, 7.6, 26.87], [1.24, 10.16, 26.98], [4.69, 4.2, 28.26], [2.9, 5.92, 28.26], [0.47, 8.51, 28.45], [2.03, 1.61, 28.45], [2.0, 6.15, 53.17], [0.46, 3.95, 53.17], [3.79, 2.49, 52.22], [1.24, 5.04, 52.2], [2.54, 4.16, 51.31], [5.06, 5.92, 51.28], [5.02, 3.34, 50.45], [2.57, 1.64, 50.44], [1.24, 2.48, 49.63], [3.79, 5.04, 49.46], [0.51, 1.4, 48.57], [1.96, 3.57, 48.58], [4.59, 4.02, 47.22], [2.99, 6.06, 47.21], [1.24, 2.49, 46.35], [3.79, 5.03, 46.13], [5.06, 5.93, 45.29], [2.5, 4.15, 45.3], [2.51, 1.6, 44.5], [5.06, 3.38, 44.51], [3.79, 2.49, 43.66], [1.24, 5.04, 43.44], [2.99, 3.51, 42.58], [4.59, 1.47, 42.58], [2.04, 6.05, 41.23], [0.44, 4.02, 41.23], [3.79, 2.49, 40.36], [1.24, 5.04, 40.14], [2.52, 4.15, 39.31], [5.06, 5.93, 39.3], [5.06, 3.38, 38.52], [2.52, 1.6, 38.52], [1.24, 2.49, 37.68], [3.79, 5.03, 37.46], [0.44, 1.47, 36.59], [2.04, 3.5, 36.59], [4.52, 3.95, 35.23], [3.05, 6.12, 35.22], [1.24, 2.49, 34.38], [3.79, 5.04, 34.17], [0.02, 5.9, 33.36], [2.46, 4.18, 33.37], [2.51, 1.6, 32.5], [5.06, 3.38, 32.53], [3.79, 2.49, 31.62], [1.24, 5.04, 31.6], [3.01, 3.61, 30.65], [4.58, 1.43, 30.63], [2.0, 1.06, 53.17], [0.46, 9.04, 53.17], [3.79, 7.59, 52.22], [1.24, 10.14, 52.2], [2.54, 9.25, 51.31], [5.06, 0.83, 51.28], [5.02, 8.43, 50.45], [2.57, 6.74, 50.44], [1.24, 7.58, 49.63], [3.79, 10.13, 49.46], [0.51, 6.5, 48.57], [1.96, 8.67, 48.58], [4.59, 9.12, 47.22], [2.99, 0.96, 47.21], [1.24, 7.58, 46.35], [3.79, 10.13, 46.13], [5.06, 0.83, 45.29], [2.5, 9.24, 45.3], [2.51, 6.69, 44.5], [5.06, 8.48, 44.51], [3.79, 7.58, 43.66], [1.24, 10.14, 43.44], [2.99, 8.6, 42.58], [4.59, 6.57, 42.58], [2.04, 0.96, 41.23], [0.44, 9.11, 41.23], [3.79, 7.59, 40.36], [1.24, 10.13, 40.14], [2.52, 9.24, 39.31], [5.06, 0.83, 39.3], [5.06, 8.48, 38.52], [2.52, 6.69, 38.52], [1.24, 7.58, 37.68], [3.79, 10.13, 37.46], [0.44, 6.56, 36.59], [2.04, 8.6, 36.59], [4.52, 9.05, 35.21], [3.06, 1.02, 35.21], [1.24, 7.59, 34.38], [3.79, 10.13, 34.16], [0.01, 0.8, 33.34], [2.46, 9.27, 33.35], [2.51, 6.69, 32.52], [5.06, 8.47, 32.51], [3.78, 7.58, 31.62], [1.24, 10.13, 31.58], [3.0, 8.66, 30.64], [4.57, 6.48, 30.65]], "relaxed_positions_A": [[4.74, 1.58, 7.32], [2.9, 8.61, 7.31], [0.4, 5.96, 7.59], [2.15, 4.23, 7.59], [3.82, 10.19, 8.8], [1.52, 7.64, 8.99], [1.03, 2.56, 8.99], [3.82, 5.1, 9.19], [0.41, 9.31, 10.4], [2.15, 0.88, 10.39], [4.72, 3.49, 10.67], [2.92, 6.7, 10.67], [0.36, 6.69, 13.29], [2.18, 3.5, 13.29], [4.69, 0.87, 13.53], [2.95, 9.32, 13.53], [1.27, 5.09, 14.78], [3.6, 2.55, 14.95], [4.04, 7.64, 14.95], [1.27, 0.0, 15.13], [4.69, 4.22, 16.38], [2.95, 5.97, 16.38], [0.36, 8.6, 16.62], [2.18, 1.59, 16.62], [4.73, 1.59, 19.21], [2.91, 8.6, 19.21], [0.4, 5.97, 19.45], [2.15, 4.22, 19.45], [3.82, 0.0, 20.7], [1.5, 7.64, 20.88], [1.05, 2.55, 20.88], [3.82, 5.09, 21.05], [0.4, 9.32, 22.3], [2.15, 0.87, 22.3], [4.73, 3.5, 22.54], [2.91, 6.69, 22.54], [0.31, 6.67, 25.15], [2.19, 3.45, 25.15], [4.65, 0.84, 25.4], [2.93, 9.27, 25.4], [1.25, 5.06, 26.59], [3.58, 2.51, 26.85], [4.01, 7.6, 26.85], [1.25, 10.15, 26.96], [4.69, 4.21, 28.23], [2.9, 5.9, 28.23], [0.44, 8.51, 28.45], [2.05, 1.6, 28.45], [2.0, 6.16, 53.17], [0.46, 3.95, 53.17], [3.8, 2.5, 52.22], [1.24, 5.05, 52.2], [2.54, 4.16, 51.31], [5.06, 5.93, 51.28], [5.02, 3.34, 50.45], [2.57, 1.65, 50.45], [1.24, 2.49, 49.63], [3.8, 5.04, 49.46], [0.52, 1.41, 48.57], [1.97, 3.58, 48.58], [4.59, 4.03, 47.22], [3.0, 6.06, 47.22], [1.24, 2.49, 46.35], [3.79, 5.04, 46.13], [5.06, 5.93, 45.29], [2.51, 4.15, 45.3], [2.51, 1.6, 44.5], [5.06, 3.39, 44.51], [3.79, 2.49, 43.67], [1.24, 5.05, 43.44], [3.0, 3.51, 42.58], [4.59, 1.48, 42.58], [2.04, 6.06, 41.23], [0.44, 4.02, 41.23], [3.79, 2.5, 40.37], [1.24, 5.04, 40.15], [2.53, 4.15, 39.31], [5.06, 5.93, 39.3], [5.06, 3.39, 38.52], [2.53, 1.6, 38.52], [1.24, 2.49, 37.68], [3.79, 5.04, 37.46], [0.45, 1.48, 36.59], [2.04, 3.51, 36.6], [4.52, 3.95, 35.24], [3.06, 6.12, 35.23], [1.24, 2.49, 34.36], [3.79, 5.04, 34.18], [0.02, 5.9, 33.36], [2.46, 4.19, 33.36], [2.5, 1.6, 32.52], [5.06, 3.39, 32.54], [3.79, 2.5, 31.64], [1.24, 5.04, 31.59], [3.01, 3.6, 30.67], [4.58, 1.42, 30.66], [2.0, 1.07, 53.17], [0.46, 9.05, 53.17], [3.8, 7.59, 52.22], [1.24, 10.14, 52.2], [2.54, 9.26, 51.31], [5.06, 0.83, 51.28], [5.02, 8.44, 50.45], [2.57, 6.74, 50.45], [1.24, 7.58, 49.63], [3.8, 10.13, 49.46], [0.52, 6.5, 48.57], [1.97, 8.67, 48.58], [4.59, 9.12, 47.22], [3.0, 0.97, 47.22], [1.24, 7.59, 46.35], [3.79, 10.13, 46.13], [5.06, 0.84, 45.29], [2.51, 9.24, 45.3], [2.51, 6.69, 44.5], [5.06, 8.48, 44.51], [3.79, 7.59, 43.67], [1.24, 10.14, 43.44], [3.0, 8.61, 42.58], [4.59, 6.57, 42.58], [2.04, 0.96, 41.23], [0.44, 9.12, 41.23], [3.79, 7.59, 40.37], [1.24, 10.14, 40.15], [2.53, 9.25, 39.31], [5.06, 0.84, 39.3], [5.06, 8.48, 38.52], [2.53, 6.7, 38.52], [1.24, 7.58, 37.68], [3.79, 10.13, 37.46], [0.45, 6.57, 36.59], [2.04, 8.6, 36.6], [4.52, 9.05, 35.23], [3.06, 1.03, 35.23], [1.24, 7.59, 34.36], [3.79, 10.13, 34.17], [0.02, 0.8, 33.35], [2.46, 9.28, 33.35], [2.5, 6.69, 32.53], [5.06, 8.49, 32.53], [3.78, 7.59, 31.64], [1.24, 10.14, 31.57], [3.0, 8.68, 30.66], [4.58, 6.5, 30.67]], "largest_force_eV_per_A": 0.054}, "notes_on_the_results": {"warnings": ["The comparison with measurements had no search of the whole zone, and took every spin–orbit shift from r²SCAN, so it doesn't test how the edges of GeAsSe and BiVO₄ are found here."]}, "run_times": ["structure search with the learned potential PET-MAD and D3 (144 atoms): 357 s on 16 vCPUs (AMD EPYC).", "r²SCAN+rVV10 potentials and edges of a bulk crystal in our DFT code, 2 runs (24 atoms): 9 to 32 s each on 16 vCPUs (AMD EPYC, Intel Xeon).", "HSE06 band edges of a bulk crystal in our DFT code, 2 runs (24 atoms): 12 to 33 s each on 60 vCPUs (AMD EPYC, Intel Xeon).", "r²SCAN+rVV10 relaxation of a slab in our DFT code, 3 runs (48 to 144 atoms): 55 to 461 s each on 16 vCPUs (AMD EPYC, Intel Xeon).", "r²SCAN+rVV10 single point of a slab in our DFT code, 3 runs (48 to 144 atoms): 21 to 131 s each on 16 vCPUs (AMD EPYC).", "HSE06 band edges of GeAsSe, at listed points and over the zone, in our DFT code (24 atoms): 42 s on 16 vCPUs (Intel Xeon).", "HSE06 band edges of BiVO₄, at listed points and over the zone, in our DFT code (24 atoms): 27 s on 16 vCPUs (AMD EPYC).", "HSE06 band edges of BiVO₄ over the zone, without and with spin–orbit coupling, each started from r²SCAN, in our DFT code (24 atoms): 334 s on 16 vCPUs (Intel Xeon)."]}